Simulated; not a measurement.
{"formula": "Ba2SnTe2S2", "space_group": "P2_1/m", "property": "infrared spectrum", "method": {"name": "r²SCAN+rVV10, from the harmonic vibrations at Γ and the Born charges, with the response to a field in r²SCAN", "program": "dft", "known_error": "In our tests of r²SCAN on 200 measured infrared and Raman lines of 41 crystals, half of the frequencies were within 1.6% and nine in ten within 7%, soft ones worst, but no intensity was compared with a measurement."}, "notes": ["By symmetry, the optical modes are 13Ag + 8Bg, seen in Raman spectra alone; and 7Au + 11Bu, seen in infrared spectra alone.", "Only a few kinds of bond are examined in naming a mode's motion, so it may also stretch others.", "The lines are at their harmonic, transverse frequencies. Stability away from Γ wasn't calculated. Intensities are areas, averaged over directions and for a mole of the formula as it's written. A relative one has the largest as 100, and is null where symmetry forbids the line. Brackets give the direction of the field that is absorbed. Only the main shares of the kinetic energy are given.", "The values leave out spin–orbit coupling.", "The remaining notes are on the crystal's structure and ground state.", "Without spin–orbit coupling, a narrow gap in r²SCAN+rVV10 of a compound of Sb, Te, Hg or Tl can be too wide as well as too narrow."], "caution": "Some of these results are doubtful; see the notes after them.", "values": {"infrared_active_lines": 18, "strongest_line_cm-1": 326, "its_intensity_km_per_mol": 254, "total_intensity_km_per_mol": 1501, "highest_polar_longitudinal_frequency_cm-1": 359, "lines": [{"frequency_cm-1": 39, "symmetry": "Au (∥ b)", "relative_intensity": 9, "raman_active": false, "kinetic_energy": "Te 76%, Ba 20%"}, {"frequency_cm-1": 44, "symmetry": "Ag", "relative_intensity": null, "raman_active": true, "kinetic_energy": "Te 54%, Ba 32%"}, {"frequency_cm-1": 45, "symmetry": "Bg", "relative_intensity": null, "raman_active": true, "kinetic_energy": "Te 94%"}, {"frequency_cm-1": 50, "symmetry": "Au (∥ b)", "relative_intensity": 15, "raman_active": false, "kinetic_energy": "Te 70%, Ba 25%"}, {"frequency_cm-1": 54, "symmetry": "Bg", "relative_intensity": null, "raman_active": true, "kinetic_energy": "Te 58%, Sn 24%"}, {"frequency_cm-1": 56, "symmetry": "Bu (⊥ b)", "relative_intensity": 1, "raman_active": false, "kinetic_energy": "Te 59%, Ba 35%"}, {"frequency_cm-1": 57, "symmetry": "Ag", "relative_intensity": null, "raman_active": true, "kinetic_energy": "Te 54%, Sn 25%, Ba 17%"}, {"frequency_cm-1": 59, "symmetry": "Ag", "relative_intensity": null, "raman_active": true, "kinetic_energy": "Te 36%, Ba 31%, Sn 29%"}, {"frequency_cm-1": 64, "symmetry": "Bg", "relative_intensity": null, "raman_active": true, "kinetic_energy": "Ba 54%, Te 26%"}, {"frequency_cm-1": 64, "symmetry": "Au (∥ b)", "relative_intensity": 0, "raman_active": false, "kinetic_energy": "Ba 89%"}, {"frequency_cm-1": 66, "symmetry": "Bu (⊥ b)", "relative_intensity": 6, "raman_active": false, "kinetic_energy": "Ba 59%, Te 37%"}, {"frequency_cm-1": 68, "symmetry": "Bg", "relative_intensity": null, "raman_active": true, "kinetic_energy": "Ba 54%, Te 20%, Sn 19%"}, {"frequency_cm-1": 68, "symmetry": "Ag", "relative_intensity": null, "raman_active": true, "kinetic_energy": "Te 95%"}, {"frequency_cm-1": 72, "symmetry": "Ag", "relative_intensity": null, "raman_active": true, "kinetic_energy": "Ba 85%"}, {"frequency_cm-1": 73, "symmetry": "Bu (⊥ b)", "relative_intensity": 27, "raman_active": false, "kinetic_energy": "Te 68%, Ba 27%"}, {"frequency_cm-1": 81, "symmetry": "Ag", "relative_intensity": null, "raman_active": true, "kinetic_energy": "Ba 85%"}, {"frequency_cm-1": 83, "symmetry": "Au (∥ b)", "relative_intensity": 4, "raman_active": false, "kinetic_energy": "Sn 60%, Ba 18%", "motion": "shifts SnS₂ groups"}, {"frequency_cm-1": 86, "symmetry": "Ag", "relative_intensity": null, "raman_active": true, "kinetic_energy": "Ba 75%, Te 17%"}, {"frequency_cm-1": 87, "symmetry": "Bu (⊥ b)", "relative_intensity": 20, "raman_active": false, "kinetic_energy": "Ba 58%, Te 29%"}, {"frequency_cm-1": 90, "symmetry": "Bu (⊥ b)", "relative_intensity": 13, "raman_active": false, "kinetic_energy": "Ba 43%, Sn 32%, Te 19%"}, {"frequency_cm-1": 91, "symmetry": "Bg", "relative_intensity": null, "raman_active": true, "kinetic_energy": "Ba 70%, Sn 21%"}, {"frequency_cm-1": 103, "symmetry": "Ag", "relative_intensity": null, "raman_active": true, "kinetic_energy": "Ba 64%, Te 18%"}, {"frequency_cm-1": 112, "symmetry": "Bu (⊥ b)", "relative_intensity": 23, "raman_active": false, "kinetic_energy": "Ba 84%"}, {"frequency_cm-1": 154, "symmetry": "Au (∥ b)", "relative_intensity": 63, "raman_active": false, "kinetic_energy": "S 91%", "motion": "turns SnS₂ groups"}, {"frequency_cm-1": 156, "symmetry": "Bg", "relative_intensity": null, "raman_active": true, "kinetic_energy": "S 98%", "motion": "turns SnS₂ groups"}, {"frequency_cm-1": 163, "symmetry": "Au (∥ b)", "relative_intensity": 6, "raman_active": false, "kinetic_energy": "S 99%", "motion": "turns SnS₂ groups"}, {"frequency_cm-1": 167, "symmetry": "Ag", "relative_intensity": null, "raman_active": true, "kinetic_energy": "Te 63%, Sn 20%, S 15%", "motion": "stretches Sn–Te"}, {"frequency_cm-1": 170, "symmetry": "Bu (⊥ b)", "relative_intensity": 2, "raman_active": false, "kinetic_energy": "Te 63%, Sn 24%", "motion": "stretches Sn–Te"}, {"frequency_cm-1": 173, "symmetry": "Bg", "relative_intensity": null, "raman_active": true, "kinetic_energy": "S 95%", "motion": "turns SnS₂ groups"}, {"frequency_cm-1": 182, "symmetry": "Bu (⊥ b)", "relative_intensity": 89, "raman_active": false, "kinetic_energy": "S 84%"}, {"frequency_cm-1": 201, "symmetry": "Ag", "relative_intensity": null, "raman_active": true, "kinetic_energy": "S 70%, Te 18%"}, {"frequency_cm-1": 213, "symmetry": "Ag", "relative_intensity": null, "raman_active": true, "kinetic_energy": "S 79%", "motion": "bends SnS₂ groups"}, {"frequency_cm-1": 217, "symmetry": "Bu (⊥ b)", "relative_intensity": 89, "raman_active": false, "kinetic_energy": "Sn 65%, Te 31%", "motion": "stretches Sn–Te"}, {"frequency_cm-1": 219, "symmetry": "Ag", "relative_intensity": null, "raman_active": true, "kinetic_energy": "Sn 53%, S 24%, Te 23%", "motion": "turns SnS₂ groups"}, {"frequency_cm-1": 224, "symmetry": "Bu (⊥ b)", "relative_intensity": 87, "raman_active": false, "kinetic_energy": "S 87%", "motion": "bends SnS₂ groups"}, {"frequency_cm-1": 326, "symmetry": "Au (∥ b)", "relative_intensity": 100, "raman_active": false, "kinetic_energy": "S 79%, Sn 21%", "motion": "stretches Sn–S antisymmetrically"}, {"frequency_cm-1": 327, "symmetry": "Bg", "relative_intensity": null, "raman_active": true, "kinetic_energy": "S 79%, Sn 21%", "motion": "stretches Sn–S antisymmetrically"}, {"frequency_cm-1": 351, "symmetry": "Ag", "relative_intensity": null, "raman_active": true, "kinetic_energy": "S 86%", "motion": "stretches Sn–S symmetrically"}, {"frequency_cm-1": 353, "symmetry": "Bu (⊥ b)", "relative_intensity": 36, "raman_active": false, "kinetic_energy": "S 86%", "motion": "stretches Sn–S symmetrically"}]}, "structure": {"cell": {"a": 7.555, "b": 7.127, "c": 9.043, "beta": 107.29}, "sites": [["Ba", "2e", 0.1939, 0.25, 0.0459], ["Ba", "2e", 0.2152, 0.25, 0.5581], ["Sn", "2e", 0.7649, 0.25, 0.6876], ["Te", "2e", 0.5903, 0.25, 0.3791], ["Te", "2e", 0.6083, 0.25, 0.921], ["S", "4f", 0.0124, 0.0034, 0.2582]], "relaxed_in": "r²SCAN+rVV10", "starting_structure": "a guess, made by putting other elements into another crystal's structure, and relaxing or resizing it with learned potentials"}, "ground_state": {"method": "r²SCAN+rVV10", "program": "dft", "energy_above_hull_meV_per_atom": 0, "magnetic_order": "none"}, "notes_on_the_results": {"notes": ["The second strongest line, at 217 cm⁻¹, is 89% as strong as the strongest, so a small error could make them change places.", "The Born charges, as means over directions and each element's atoms, are 2.72 for Ba, 2.59 for Sn, −1.89 for Te and −2.13 for S. A line's dipole needn't follow from the mean Born charges, since their principal values run from 2.12 to 3.40 for Ba and from −2.76 to −1.35 for Te."]}, "run_times": {"this_property": ["r²SCAN+rVV10 finite-difference Γ-point phonons with their ground state (14 atoms, 60 k-points): 3.1 min on 16 vCPUs (AMD EPYC).", "r²SCAN DFPT permittivity and Born charges with their ground state (14 atoms, 60 k-points, further k-points of its own for the field's response): 1.7 min on 16 vCPUs (AMD EPYC).", "Together these used 78 vCPU-minutes."]}}